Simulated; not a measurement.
{"formula": "Y5As2O10Cl", "space_group": "C2/m", "property": "effective masses", "method": {"name": "r²SCAN without spin–orbit coupling or phonons, as the bare bands' conductivity masses, averaged over each edge's carriers at 300 K", "program": "The DFT code and BoltzTraP2 26.3.1", "known_error": "We have no test on bands as narrow as its holes', whose masses depend strongly on the functional, and whose real carriers often hop as small polarons, while in our tests the electrons' masses of 12 semiconductors were 8% off HSE06's."}, "notes": ["A carrier's mass is the harmonic mean over directions.", "The distance to the next band is the least at one k-point, among the states within 0.1 eV of the edge.", "Coordinates of k are in the reciprocal axes of the conventional cell.", "The remaining notes are on the crystal's structure and ground state.", "The gap in r²SCAN is typically 20 to 30% too narrow, by our tests."], "caution": "Some of these results are doubtful; see the notes after them.", "values": {"electron_mass_mₑ": 1.5, "electron_masses_by_direction_mₑ": {"at 5° from the normal to the ab plane": 0.94, "along b": 1.4, "at 5° from a": 4.8}, "electron_density_of_states_mass_mₑ": 1.7, "effective_density_of_conduction_states_at_300_K_per_cm3": 5.6e+19, "conduction_bottom_at": "zone-boundary point k = (1, 0, −0.5)", "distance_to_the_next_conduction_band_eV": 0.29, "hole_mass_mₑ": 5.0, "hole_masses_by_direction_mₑ": {"at 8° from a": 2.4, "at 8° from the normal to the ab plane": 10, "along b": 13}, "hole_density_of_states_mass_mₑ": 10, "effective_density_of_valence_states_at_300_K_per_cm3": 8.4e+20, "valence_top_at": "near k = (0, 0.2, 0)", "distance_to_the_next_valence_band_eV": 0.44}, "structure": {"cell": {"a": 11.945, "b": 5.522, "c": 8.693, "beta": 115.13}, "sites": [["Y", "2a", 0, 0, 0], ["Y", "4i", 0.257, 0, 0.8793], ["Y", "4i", 0.4987, 0, 0.2907], ["As", "4i", 0.2143, 0, 0.3947], ["O", "4i", 0.3657, 0, 0.4094], ["O", "8j", 0.1198, 0.2524, 0.9115], ["O", "8j", 0.1415, 0.2379, 0.2424], ["Cl", "2c", 0, 0, 0.5]], "relaxed_in": "r²SCAN", "starting_structure": "a guess, made by putting other elements into another crystal's structure, and relaxing or resizing it with learned potentials"}, "ground_state": {"method": "r²SCAN", "program": "dft", "energy_above_hull_meV_per_atom": 0, "magnetic_order": "none"}, "notes_on_the_results": {"notes": ["HSE06 puts the valence top at Γ, so the holes' masses may differ from these."]}, "run_times": {"this_property": ["r²SCAN single point with band energies, 5 runs (18 atoms, 45 k-points): from 7 s (bands at 57 k-points) to 32 s (bands at 320 k-points) on 16 vCPUs, summing to 99 s.", "r²SCAN single point with band energies (18 atoms, 45 k-points, bands at 1 k-point): 8 s on 4 vCPUs (AMD EPYC).", "BoltzTraP2, band interpolation and Boltzmann transport (18 atoms, 3 bands, 572 irreducible k-points): 5 s on 4 vCPUs (Intel Xeon).", "Together these used 27 vCPU-minutes."]}}